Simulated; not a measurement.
{"formula": "Ca3Sc2(SeO3)6", "space_group": "R-3c", "property": "elastic stiffness", "method": {"name": "r²SCAN, from the stresses under strains of about 1% with the atoms relaxed, at 0 K", "program": "dft", "known_error": "In our tests of r²SCAN on semiconductors and insulators without moments, the bulk modulus was typically 6% from the measured one (167 crystals), and the shear modulus 4%, mostly too high (57)."}, "notes": ["The constants are the independent ones, in Voigt's notation, with x along a and y in the plane of a and b.", "The first three moduli are a polycrystal's, as Hill's means of Reuss's and Voigt's bounds, and they give the sound speeds and the Debye temperature. The hydrostatic bulk modulus is a single crystal's, in the limit of zero pressure. The minimum conductivity is Cahill's estimate of what vibrations alone would carry in the same solid fully disordered, at high temperature, and isn't the crystal's.", "An elastically stable crystal can still have unstable vibrations.", "The remaining notes are on the crystal's structure and ground state.", "The gap in r²SCAN is typically 20 to 30% too narrow, by our tests."], "values": {"bulk_modulus_GPa": 51.8, "shear_modulus_GPa": 27.2, "young_modulus_GPa": 69.4, "poisson_ratio": 0.28, "elastically_stable": true, "elastic_constants_GPa": {"C11": 105, "C12": 38.2, "C13": 38.4, "C33": 53.2, "C44": 31.7, "C14": 7.2}, "density_g_per_cm3": 3.75, "hydrostatic_bulk_modulus_GPa": 48.7, "bulk_modulus_bounds_GPa": [48.7, 54.8], "shear_modulus_bounds_GPa": [25.0, 29.3], "universal_anisotropy_index": 0.97, "bulk_over_shear_modulus": 1.91, "young_moduli_along_x_y_z_GPa": [73.9, 73.9, 32.6], "linear_compressibilities_along_x_y_z_per_TPa": [3.16, 3.16, 14.2], "longitudinal_sound_speed_km_per_s": 4.84, "transverse_sound_speed_km_per_s": 2.69, "mean_sound_speed_km_per_s": 3.0, "debye_temperature_K": 363, "minimum_lattice_thermal_conductivity_W_per_m_K": 0.94}, "structure": {"cell": {"a": 8.612, "c": 40.181}, "sites": [["Ca", "18e", 0.4117, 0, 0.25], ["Sc", "6a", 0, 0, 0.25], ["Sc", "6b", 0, 0, 0], ["Se", "36f", 0.0146, 0.3013, 0.8022], ["O", "36f", 0.0643, 0.232, 0.3925], ["O", "36f", 0.0688, 0.2184, 0.0316], ["O", "36f", 0.1018, 0.2264, 0.2184]], "relaxed_in": "r²SCAN", "starting_structure": "a guess, made by putting other elements into another crystal's structure, and relaxing or resizing it with learned potentials"}, "ground_state": {"method": "r²SCAN", "program": "dft", "energy_above_hull_meV_per_atom": 0, "magnetic_order": "none"}, "run_times": {"this_property": ["r²SCAN relaxation in a fixed cell for the elastic constants, 5 runs (58 atoms, 25 k-points): from 26 s (2 steps) to 93 s (6 steps) on 16 vCPUs (Intel Xeon), summing to 4.7 min."]}}